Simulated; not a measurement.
{"material": "F-43m InP(100) on P6₃/mmc MoTe₂(0001)", "family": "junctions of semiconductors and insulators", "design": {"substrate": "MoTe2", "film": "InP", "fit": 1}, "method": "One abrupt interface between two stoichiometric slabs in vacuum, at 0 K, with the film strained to the substrate. Indices are on the axes of each space group's standard setting. Each crystal was relaxed beforehand in r²SCAN+rVV10 in VASP. The learned potential PET-MAD ranked its faces and endings, and with D3 chose the arrangement, and but for magnetic metals and some other magnets set the film's thinning and inner displacements and each slab's far face, which DFT holds as they are. r²SCAN+rVV10 in our DFT code (PAW, 480 eV, dipole correction) relaxed up to 6 Å on each side of the interface, and the same atoms of each slab alone, for up to three pairs of endings. The values are those of the pair with the highest work of separation less the cost of its two cuts, which is the potential's less what the bare slabs gain in DFT. Band edges are those of the unstrained bulk crystals in HSE06, plus any spin–orbit shift from r²SCAN in VASP, lined up by the atoms' potentials in each slab's middle, and followed to the interface along any field there.", "check_against_measurements": {"summary": "The valence offsets were compared with published measurements on 103 pairs, whatever face was measured, and the conduction offsets on 40, many of them derived from measured gaps. They were 0.91 and 0.93 eV off (root mean square). Half of the valence offsets were within 0.38 eV, but 19 missed by over 1 eV, and the worst by 3.9 eV. Sorted afterwards, those with a face that is said to be made neutral by a partly filled plane, or with a warning of a field, did no better than predicting no change, and those with a gap of over 6 eV were about 1.2 eV off. The work and the dipole are unchecked. About a fifth of the library was added after this comparison: most of its magnets, ordered alloys and semimetals, every crystal of over 24 atoms, and those with Pr, Nd or a noble gas.", "properties": {"valence offset": {"bar": "missed, with a mean error in a change of 0.92 eV, against a bar of 0.35 and 1.76 for predicting no change", "least_change_taken_as_resolved": "0.95 eV"}, "conduction offset": {"bar": "missed, with a mean error in a change of 0.70 eV, against a bar of 0.35 and 1.42 for predicting no change", "least_change_taken_as_resolved": "0.95 eV"}}}, "known_limit": "Our DFT code often warns that a k-mesh, which is shifted off Γ, lacks the crystal's symmetry. For 107 bulk crystals with that warning, the HSE06 gaps were within 0.1 eV of VASP's. Its effect on the slabs is untested.", "warnings": ["Nothing tests how far the two crystals would react in time, or whether this interface could be grown. Other faces, endings or oxygen contents can give very different values."], "caution": "Some of these results are doubtful; see the notes after them.", "substrate": {"formula": "MoTe2", "space_group": "P6_3/mmc", "lattice_lengths_A": [3.546, 3.546, 14.239], "face": "(0001)", "cells_in_the_ending": 1, "outer_planes_before_relaxing": "Te, Mo at 1.8 Å", "on_the_relaxed_bare_face": "each element's outermost atom lies at a depth of 0.0 Å for Te and 1.8 Å for Mo", "hse06_gap_eV": 1.21, "r2scan_rvv10_gap_without_spin_orbit_coupling_eV": 0.9, "spin_orbit_coupling_included": true, "bare_ionisation_energy_eV": 5.14, "bare_electron_affinity_eV": 3.93}, "film": {"formula": "InP", "space_group": "F-43m", "lattice_lengths_A": [5.886, 5.886, 5.886], "face": "(100)", "cells_in_the_ending": 2, "outer_planes_before_relaxing": "In, P₂ at 1.5 Å, In₂ at 2.9 Å", "on_the_relaxed_bare_face": "each element's outermost atom lies at a depth of 0.0 Å for In and 0.2 Å for P", "note": "The lattice lengths are the unstrained crystal's, and the bare levels the strained film's.", "hse06_gap_eV": 1.38, "r2scan_rvv10_gap_without_spin_orbit_coupling_eV": 1.06, "spin_orbit_coupling_included": true, "bare_ionisation_energy_eV": 5.27, "bare_electron_affinity_eV": 3.89}, "fit": "6 cells of InP(100) on 10 of MoTe₂(0001), with [010] along [1-100], in 108.9 Å² and 216 atoms; the film is strained by +4.3% and +0.4% in the plane and −2.8% along its normal", "values": {"valence_offset_eV": 0.23, "conduction_offset_eV": 0.4, "work_of_separation_J_per_m2": 0.33, "shortest_distance_across_A": 3.16, "interface_dipole_eV": 0.36, "alignment": "staggered (type II), with the lower conduction edge in MoTe₂ and the higher valence edge in InP"}, "standard_errors": {}, "definitions": {"valence_offset_eV": "The film's valence edge less the substrate's.", "conduction_offset_eV": "The film's conduction edge less the substrate's.", "work_of_separation_J_per_m2": "The energy to part the interface into two relaxed slabs, with the film still strained.", "shortest_distance_across_A": "The shortest distance between an atom of the substrate and one of the film.", "interface_dipole_eV": "How far joining raises the film's levels against the substrate's, from where a common vacuum level puts them."}, "search": ["the learned potential PET-MAD, with D3's dispersion, relaxed 32 placings of 2 pairs of endings, and has a work of separation of 0.41 J/m² for this one", "MoTe₂ ends, before relaxing and in one cell of its face, in Te, Mo at 1.8 Å", "InP(100) is made neutral by a partly filled outer plane, and ends, before relaxing and in 2 cells of its face, in In, P₂ at 1.5 Å, In₂ at 2.9 Å"], "other_endings": ["in the same DFT with InP ending in P, In₂ at 1.5 Å, P₂ at 2.9 Å, which ranks 0.34 J/m² behind: valence offset −0.21 eV, conduction offset −0.04 eV, dipole +0.21 eV and work of separation 0.33 J/m², with a bare ionisation energy of 5.56 eV for InP and P–Te nearest across (its joined cell's furthest atom, of P, moved 2.11 Å; less sure, for next to no gap in the joined cell, states deep in a bare slab's gap, a rearranged joined cell and a rearranged bare slab)"], "bonding": "shortest distance across 3.16 Å (In–Te, the film's atom first); contacts within 1.17 times their covalent radii and 0.7 Å of both atoms' shortest: In–Te 1.8 per nm² at 3.16–3.24 Å", "structure": {"cell_A": [[0.0, 6.142, 0.0], [-17.729, 0.0, 0.0], [0.0, 0.0, 64.0]], "symbols": "Te Mo Te Te Mo Te Te Mo Te Te Mo Te Te Mo Te Te Mo Te Te Mo Te Te Mo Te Te Mo Te Te Mo Te Te Mo Te Te Mo Te Te Mo Te Te Mo Te Te Mo Te Te Mo Te Te Mo Te Te Mo Te Te Mo Te Te Mo Te Te Mo Te Te Mo Te Te Mo Te Te Mo Te Te Mo Te Te Mo Te Te Mo Te Te Mo Te Te Mo Te Te Mo Te Te Mo Te Te Mo Te Te Mo Te Te Mo Te Te Mo Te Te Mo Te Te Mo Te Te Mo Te Te Mo Te Te Mo Te In P P In In P P In In P P In In P P In In P P In In P P In In P P In In P P In In P P In In P P In In P P In In P P In In P P In In P P In In P P In In P P In In P P In In P P In In P P In In P P In In P P In In P P In In P P In In P P In", "substrate_atoms": 120, "positions_from_the_learned_potential_A": [[-12.42, 1.02, 7.71], [-14.19, 2.05, 9.49], [-12.42, 1.02, 11.29], [-14.18, 2.05, 14.77], [-12.41, 1.02, 16.56], [-14.18, 2.05, 18.36], [-12.41, 1.02, 21.89], [-14.18, 2.05, 23.68], [-12.41, 1.02, 25.48], [-14.17, 2.05, 28.96], [-12.39, 1.0, 30.75], [-14.18, 2.05, 32.49], [-14.19, 4.09, 7.71], [-15.96, 5.12, 9.49], [-14.19, 4.09, 11.29], [-15.96, 5.12, 14.77], [-14.18, 4.09, 16.56], [-15.96, 5.12, 18.36], [-14.18, 4.09, 21.89], [-15.96, 5.12, 23.68], [-14.18, 4.09, 25.48], [-15.96, 5.12, 28.95], [-14.18, 4.11, 30.75], [-15.95, 5.13, 32.55], [-8.87, 1.02, 7.71], [-10.64, 2.05, 9.49], [-8.87, 1.02, 11.29], [-10.64, 2.05, 14.77], [-8.86, 1.02, 16.56], [-10.64, 2.05, 18.36], [-8.86, 1.02, 21.89], [-10.64, 2.05, 23.68], [-8.86, 1.02, 25.48], [-10.63, 2.04, 28.96], [-8.86, 1.02, 30.76], [-10.64, 2.03, 32.56], [-10.64, 4.09, 7.71], [-12.42, 5.12, 9.49], [-10.64, 4.09, 11.29], [-12.41, 5.12, 14.77], [-10.64, 4.09, 16.56], [-12.41, 5.12, 18.36], [-10.64, 4.09, 21.89], [-12.41, 5.12, 23.68], [-10.64, 4.09, 25.48], [-12.4, 5.11, 28.96], [-10.63, 4.08, 30.76], [-12.4, 5.1, 32.55], [-5.32, 1.02, 7.71], [-7.1, 2.05, 9.49], [-5.32, 1.02, 11.29], [-7.09, 2.05, 14.77], [-5.32, 1.02, 16.56], [-7.09, 2.05, 18.36], [-5.32, 1.02, 21.89], [-7.09, 2.05, 23.68], [-5.32, 1.02, 25.48], [-7.09, 2.05, 28.96], [-5.32, 1.01, 30.76], [-7.09, 2.07, 32.54], [-7.1, 4.09, 7.71], [-8.87, 5.12, 9.49], [-7.1, 4.09, 11.29], [-8.86, 5.12, 14.77], [-7.09, 4.09, 16.56], [-8.86, 5.12, 18.36], [-7.09, 4.09, 21.89], [-8.86, 5.12, 23.68], [-7.09, 4.09, 25.48], [-8.86, 5.12, 28.96], [-7.09, 4.11, 30.76], [-8.86, 5.12, 32.57], [-1.78, 1.02, 7.71], [-3.55, 2.05, 9.49], [-1.78, 1.02, 11.29], [-3.55, 2.05, 14.77], [-1.77, 1.02, 16.56], [-3.55, 2.05, 18.36], [-1.77, 1.02, 21.89], [-3.55, 2.05, 23.68], [-1.77, 1.02, 25.48], [-3.54, 2.04, 28.96], [-1.75, 1.01, 30.75], [-3.53, 2.03, 32.51], [-3.55, 4.09, 7.71], [-5.33, 5.12, 9.49], [-3.55, 4.09, 11.29], [-5.32, 5.12, 14.77], [-3.55, 4.09, 16.56], [-5.32, 5.12, 18.36], [-3.55, 4.09, 21.89], [-5.32, 5.12, 23.68], [-3.55, 4.09, 25.48], [-5.31, 5.12, 28.96], [-3.54, 4.09, 30.76], [-5.31, 5.11, 32.56], [-15.96, 1.02, 7.71], [-0.01, 2.05, 9.49], [-15.96, 1.02, 11.29], [0.0, 2.05, 14.77], [-15.96, 1.02, 16.56], [0.0, 2.05, 18.36], [-15.96, 1.02, 21.89], [0.0, 2.05, 23.68], [-15.96, 1.02, 25.48], [-17.73, 2.05, 28.95], [-15.97, 1.02, 30.74], [-17.72, 2.05, 32.56], [-0.0, 4.09, 7.71], [-1.78, 5.12, 9.49], [-0.01, 4.09, 11.29], [-1.77, 5.12, 14.77], [0.0, 4.09, 16.56], [-1.77, 5.12, 18.36], [0.0, 4.09, 21.89], [-1.77, 5.12, 23.68], [0.0, 4.09, 25.48], [-1.77, 5.11, 28.96], [-17.72, 4.09, 30.76], [-1.77, 5.1, 32.56], [-5.62, 5.12, 56.29], [-1.38, 3.42, 56.12], [-3.95, 0.69, 56.12], [-5.63, 2.04, 54.63], [-2.68, 5.12, 54.59], [-1.18, 0.51, 53.16], [-4.16, 3.57, 53.16], [-5.63, 5.11, 51.74], [-2.67, 2.04, 51.74], [-1.2, 3.57, 50.31], [-4.15, 0.5, 50.31], [-5.63, 2.04, 48.88], [-2.67, 5.11, 48.88], [-1.2, 0.5, 47.44], [-4.15, 3.57, 47.44], [-5.63, 5.11, 46.01], [-2.67, 2.04, 46.01], [-1.2, 3.57, 44.58], [-4.15, 0.5, 44.58], [-5.63, 2.04, 43.15], [-2.67, 5.11, 43.15], [-1.2, 0.5, 41.72], [-4.15, 3.57, 41.72], [-5.63, 5.11, 40.29], [-2.67, 2.04, 40.29], [-1.21, 3.58, 38.87], [-4.14, 0.51, 38.87], [-5.63, 2.04, 37.44], [-2.67, 5.12, 37.41], [-1.02, 0.36, 35.91], [-4.35, 3.77, 35.95], [-2.7, 2.05, 35.54], [-17.44, 5.12, 56.29], [-13.2, 3.42, 56.12], [-15.77, 0.69, 56.12], [-17.45, 2.04, 54.63], [-14.49, 5.12, 54.59], [-13.0, 0.51, 53.16], [-15.98, 3.57, 53.16], [-17.45, 5.11, 51.74], [-14.49, 2.04, 51.74], [-13.02, 3.57, 50.31], [-15.97, 0.5, 50.31], [-17.45, 2.04, 48.88], [-14.49, 5.11, 48.88], [-13.02, 0.5, 47.44], [-15.97, 3.57, 47.44], [-17.45, 5.11, 46.01], [-14.49, 2.04, 46.01], [-13.02, 3.57, 44.58], [-15.97, 0.5, 44.58], [-17.45, 2.04, 43.15], [-14.49, 5.11, 43.15], [-13.02, 0.5, 41.72], [-15.97, 3.57, 41.72], [-17.45, 5.11, 40.29], [-14.49, 2.04, 40.29], [-13.02, 3.58, 38.87], [-15.97, 0.5, 38.87], [-17.45, 2.04, 37.44], [-14.5, 5.11, 37.41], [-12.81, 0.33, 35.96], [-16.16, 3.73, 35.93], [-14.48, 2.03, 35.56], [-11.53, 5.12, 56.29], [-7.29, 3.42, 56.12], [-9.86, 0.69, 56.12], [-11.54, 2.04, 54.63], [-8.58, 5.12, 54.59], [-7.09, 0.51, 53.16], [-10.07, 3.57, 53.16], [-11.54, 5.11, 51.74], [-8.58, 2.04, 51.74], [-7.11, 3.57, 50.31], [-10.06, 0.5, 50.31], [-11.54, 2.04, 48.88], [-8.58, 5.11, 48.88], [-7.11, 0.5, 47.44], [-10.06, 3.57, 47.44], [-11.54, 5.11, 46.01], [-8.58, 2.04, 46.01], [-7.11, 3.57, 44.58], [-10.06, 0.5, 44.58], [-11.54, 2.04, 43.15], [-8.58, 5.11, 43.15], [-7.11, 0.5, 41.72], [-10.06, 3.57, 41.72], [-11.54, 5.11, 40.29], [-8.58, 2.04, 40.29], [-7.12, 3.57, 38.87], [-10.05, 0.5, 38.87], [-11.53, 2.04, 37.44], [-8.58, 5.1, 37.42], [-6.92, 0.31, 35.93], [-10.24, 3.75, 35.92], [-8.58, 2.03, 35.58]], "relaxed_positions_A": [[-12.42, 1.02, 7.71], [-14.19, 2.05, 9.49], [-12.42, 1.02, 11.29], [-14.18, 2.05, 14.77], [-12.41, 1.02, 16.56], [-14.18, 2.05, 18.36], [-12.41, 1.02, 21.89], [-14.18, 2.05, 23.68], [-12.41, 1.02, 25.48], [-14.17, 2.05, 28.96], [-12.39, 0.99, 30.74], [-14.18, 2.05, 32.46], [-14.19, 4.09, 7.71], [-15.96, 5.12, 9.49], [-14.19, 4.09, 11.29], [-15.96, 5.12, 14.77], [-14.18, 4.09, 16.56], [-15.96, 5.12, 18.36], [-14.18, 4.09, 21.89], [-15.96, 5.12, 23.68], [-14.18, 4.09, 25.48], [-15.96, 5.12, 28.93], [-14.18, 4.13, 30.73], [-15.96, 5.14, 32.54], [-8.87, 1.02, 7.71], [-10.64, 2.05, 9.49], [-8.87, 1.02, 11.29], [-10.64, 2.05, 14.77], [-8.86, 1.02, 16.56], [-10.64, 2.05, 18.36], [-8.86, 1.02, 21.89], [-10.64, 2.05, 23.68], [-8.86, 1.02, 25.48], [-10.63, 2.04, 28.95], [-8.86, 1.02, 30.74], [-10.64, 2.03, 32.54], [-10.64, 4.09, 7.71], [-12.42, 5.12, 9.49], [-10.64, 4.09, 11.29], [-12.41, 5.12, 14.77], [-10.64, 4.09, 16.56], [-12.41, 5.12, 18.36], [-10.64, 4.09, 21.89], [-12.41, 5.12, 23.68], [-10.64, 4.09, 25.48], [-12.39, 5.11, 28.94], [-10.63, 4.08, 30.74], [-12.4, 5.1, 32.55], [-5.32, 1.02, 7.71], [-7.1, 2.05, 9.49], [-5.32, 1.02, 11.29], [-7.09, 2.05, 14.77], [-5.32, 1.02, 16.56], [-7.09, 2.05, 18.36], [-5.32, 1.02, 21.89], [-7.09, 2.05, 23.68], [-5.32, 1.02, 25.48], [-7.09, 2.05, 28.95], [-5.33, 1.0, 30.74], [-7.09, 2.07, 32.51], [-7.1, 4.09, 7.71], [-8.87, 5.12, 9.49], [-7.1, 4.09, 11.29], [-8.86, 5.12, 14.77], [-7.09, 4.09, 16.56], [-8.86, 5.12, 18.36], [-7.09, 4.09, 21.89], [-8.86, 5.12, 23.68], [-7.09, 4.09, 25.48], [-8.86, 5.12, 28.95], [-7.08, 4.11, 30.73], [-8.86, 5.12, 32.54], [-1.78, 1.02, 7.71], [-3.55, 2.05, 9.49], [-1.78, 1.02, 11.29], [-3.55, 2.05, 14.77], [-1.77, 1.02, 16.56], [-3.55, 2.05, 18.36], [-1.77, 1.02, 21.89], [-3.55, 2.05, 23.68], [-1.77, 1.02, 25.48], [-3.54, 2.03, 28.97], [-1.74, 1.0, 30.74], [-3.53, 2.02, 32.49], [-3.55, 4.09, 7.71], [-5.33, 5.12, 9.49], [-3.55, 4.09, 11.29], [-5.32, 5.12, 14.77], [-3.55, 4.09, 16.56], [-5.32, 5.12, 18.36], [-3.55, 4.09, 21.89], [-5.32, 5.12, 23.68], [-3.55, 4.09, 25.48], [-5.31, 5.12, 28.93], [-3.55, 4.1, 30.74], [-5.32, 5.12, 32.56], [-15.96, 1.02, 7.71], [-0.01, 2.05, 9.49], [-15.96, 1.02, 11.29], [0.0, 2.05, 14.77], [-15.96, 1.02, 16.56], [0.0, 2.05, 18.36], [-15.96, 1.02, 21.89], [0.0, 2.05, 23.68], [-15.96, 1.02, 25.48], [-17.73, 2.05, 28.94], [-15.98, 1.02, 30.72], [-17.72, 2.05, 32.54], [-0.0, 4.09, 7.71], [-1.78, 5.12, 9.49], [-0.01, 4.09, 11.29], [-1.77, 5.12, 14.77], [0.0, 4.09, 16.56], [-1.77, 5.12, 18.36], [0.0, 4.09, 21.89], [-1.77, 5.12, 23.68], [0.0, 4.09, 25.48], [-1.77, 5.11, 28.95], [-17.72, 4.09, 30.74], [-1.77, 5.1, 32.55], [-5.62, 5.12, 56.35], [-1.38, 3.42, 56.17], [-3.95, 0.69, 56.17], [-5.63, 2.05, 54.68], [-2.67, 5.12, 54.64], [-1.18, 0.51, 53.21], [-4.16, 3.58, 53.21], [-5.63, 5.11, 51.79], [-2.67, 2.04, 51.79], [-1.2, 3.58, 50.36], [-4.15, 0.51, 50.36], [-5.63, 2.04, 48.93], [-2.67, 5.11, 48.93], [-1.2, 0.51, 47.5], [-4.15, 3.58, 47.5], [-5.63, 5.11, 46.07], [-2.67, 2.04, 46.07], [-1.2, 3.58, 44.64], [-4.15, 0.51, 44.64], [-5.63, 2.04, 43.21], [-2.67, 5.11, 43.21], [-1.2, 0.51, 41.78], [-4.15, 3.58, 41.78], [-5.63, 5.11, 40.34], [-2.67, 2.04, 40.34], [-1.21, 3.58, 38.91], [-4.14, 0.51, 38.91], [-5.63, 2.04, 37.48], [-2.67, 5.12, 37.45], [-1.01, 0.35, 35.93], [-4.35, 3.77, 35.97], [-2.69, 2.06, 35.62], [-17.44, 5.12, 56.35], [-13.2, 3.42, 56.17], [-15.77, 0.69, 56.17], [-17.45, 2.05, 54.68], [-14.49, 5.12, 54.64], [-13.0, 0.51, 53.21], [-15.98, 3.58, 53.21], [-17.45, 5.11, 51.79], [-14.49, 2.04, 51.79], [-13.02, 3.58, 50.36], [-15.97, 0.51, 50.36], [-17.45, 2.04, 48.93], [-14.49, 5.11, 48.93], [-13.02, 0.51, 47.5], [-15.97, 3.58, 47.5], [-17.45, 5.11, 46.07], [-14.49, 2.04, 46.07], [-13.02, 3.58, 44.64], [-15.97, 0.51, 44.64], [-17.45, 2.04, 43.21], [-14.49, 5.11, 43.21], [-13.02, 0.51, 41.78], [-15.97, 3.58, 41.78], [-17.45, 5.11, 40.34], [-14.49, 2.04, 40.34], [-13.02, 3.58, 38.91], [-15.97, 0.5, 38.91], [-17.45, 2.04, 37.48], [-14.5, 5.11, 37.45], [-12.81, 0.33, 35.97], [-16.16, 3.73, 35.94], [-14.49, 2.03, 35.61], [-11.53, 5.12, 56.35], [-7.29, 3.42, 56.17], [-9.86, 0.69, 56.17], [-11.54, 2.05, 54.68], [-8.58, 5.12, 54.64], [-7.09, 0.51, 53.21], [-10.07, 3.58, 53.21], [-11.54, 5.11, 51.79], [-8.58, 2.04, 51.79], [-7.11, 3.58, 50.36], [-10.06, 0.51, 50.36], [-11.54, 2.04, 48.93], [-8.58, 5.11, 48.93], [-7.11, 0.51, 47.5], [-10.06, 3.58, 47.5], [-11.54, 5.11, 46.07], [-8.58, 2.04, 46.07], [-7.11, 3.58, 44.64], [-10.06, 0.51, 44.64], [-11.54, 2.04, 43.21], [-8.58, 5.11, 43.21], [-7.11, 0.51, 41.78], [-10.06, 3.58, 41.78], [-11.54, 5.11, 40.34], [-8.58, 2.04, 40.34], [-7.11, 3.57, 38.91], [-10.05, 0.51, 38.91], [-11.54, 2.05, 37.49], [-8.58, 5.11, 37.46], [-6.92, 0.31, 35.95], [-10.24, 3.75, 35.95], [-8.58, 2.04, 35.66]], "largest_force_eV_per_A": 0.032}, "notes_on_the_results": {"warnings": ["InP's bare levels, and so the dipole, are those of its partly filled plane, and may be far from a real surface's. So may the line-up, where the crystals hardly bond."]}, "run_times": ["structure search with the learned potential PET-MAD and D3 (216 atoms): 503 s on 16 vCPUs (AMD EPYC).", "r²SCAN+rVV10 potentials and edges of a bulk crystal in our DFT code, 2 runs (2 to 6 atoms): 4 to 13 s each on 16 vCPUs (AMD EPYC, Intel Xeon).", "HSE06 band edges of a bulk crystal in our DFT code, 2 runs (2 to 6 atoms): 19 to 31 s each on 16 vCPUs (Intel Xeon).", "r²SCAN+rVV10 relaxation of a slab in our DFT code, 2 runs (216 atoms): 576 to 1,091 s each on 60 vCPUs (AMD EPYC).", "r²SCAN+rVV10 single point of a slab in our DFT code, 2 runs (216 atoms): 282 to 287 s each on 60 vCPUs (AMD EPYC).", "r²SCAN+rVV10 relaxation of a slab in our DFT code, 3 runs (96 to 120 atoms): 128 to 148 s each on 16 vCPUs (AMD EPYC).", "r²SCAN+rVV10 single point of a slab in our DFT code, 3 runs (96 to 120 atoms): 55 to 139 s each on 16 vCPUs (AMD EPYC)."]}